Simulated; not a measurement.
{"formula": "Au3ZrTe4", "space_group": "P-43m", "property": "Bader charges", "method": {"name": "r²SCAN+rVV10, with Bader's analysis of the density", "program": "our DFT code", "known_error": "In our tests on over 100 crystals, our DFT code's and VASP's mean charges of an element differed by 0.01 e in the median, and by about 0.3 e at most, in perchlorates, where our DFT code's match a calculation with all the electrons."}, "notes": ["A Bader charge is not an oxidation state: in a salt it's usually smaller, and in an alloy it also counts how the atoms share the space.", "Our own script averages the atoms' charges, and gives any maximum of the density on a bond between two like atoms of a non-metal or metalloid to those atoms.", "Electrons between the atoms, as in an electride, count as an atom's unless the density has a maximum there.", "The values leave out spin–orbit coupling."], "structure": {"cell": {"a": 6.167}, "sites": [["Au", "3c", 0, 0.5, 0.5], ["Zr", "1b", 0.5, 0.5, 0.5], ["Te", "4e", 0.2334, 0.2334, 0.2334]], "relaxed_in": "r²SCAN+rVV10", "starting_structure": "a guess, made by putting other elements into a known structure and scaling its cell"}, "values": {"mean_charges_e": {"Au": -0.45, "Zr": 1.74, "Te": -0.1}, "mean_basin_volumes_Å3": {"Au": 27.1, "Zr": 14.9, "Te": 34.6}}, "ground_state": {"method": "r²SCAN+rVV10", "program": "our DFT code", "energy_above_hull_meV_per_atom": 52, "magnetic_order": "none"}, "run_times": {"this_property": ["Our DFT code, r²SCAN+rVV10 single point with Bader charges (8 atoms, 500 k-points): 32 s on 4 vCPUs (AMD EPYC)."]}}